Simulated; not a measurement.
{"title": "Ordered monolayers of R–SH (R = biphenyl-4-yl) on bare NiAl(110)", "method": "Plane-wave PAW DFT in VASP 6.6.1, at 0 K with no vibrations. rev-vdW-DF2 relaxed the structures, and r²SCAN+rVV10, optB88-vdW and BEEF-vdW are single points on those. The three vdW-DFs use VASP's recommended PAW datasets at 500 eV, and r²SCAN+rVV10 harder ones at 600 eV. The single points have real-space projectors, a dipole correction and on a metal a finer mesh of k-points than the relaxations. Smearing is Gaussian, of 0.15 eV on a metal and otherwise 0.03, and energies are extrapolated to none. At each density, rigid molecules with extended chains were packed from random starts, the learned potential PET-MAD-S with D3 relaxed and varied the best of those, and DFT relaxed the lowest few. The free molecule is the lowest of up to four conformers, with its chain extended.", "known_errors": "This kind of calculation missed our marks against measured monolayers, each of which was compared at its measured density, or else at the one with the lowest energy per molecule. For 33 layers the change of work function was off by 0.5 to 0.6 eV (69 to 87%, by the functional), mostly too negative, which is about as poor as guessing one value. Only 8 of those were measured from a clean face, and there rev-vdW-DF2 was off by 0.4 eV (56%). The tilts of 22 were off by 23° (109%), mostly too large. The thicknesses of 13 were off by 18%, and the densities of 18 by 19%, both mostly too small. The energies are unchecked. A second, harder search of 55 random layers found a packing over 0.1 eV lower for 3 of them, by up to 0.3 eV (16%). It moved their changes of work function, which depend strongly on the packing, by about 0.14 eV (12%) on average, and by up to 1.6 eV. Finer k-points moved 16 layers' energies by at most 0.02 eV (0.3% on average). The layer is a perfect crystal with at most three molecules in its cell, on a flat face. So small a cell can space the heads unevenly, which overstates a layer's crowding. A real layer has disordered chains, domains and pinholes, and may rebuild the face, as thiolates do on Cu, Ag and Au by binding adatoms. The search started from the stated form of the head, with acidic protons free to move, so another form may be lower. No barrier to forming the layer, or to its falling apart, was calculated. The energies leave out the entropy that a gas loses on binding, and any solvent, so they don't by themselves say which density forms. ", "face": {"name": "bare NiAl(110)", "made": "The slab was cut from the bulk crystal, with 4 atomic layers. The lowest 2 are held at the bulk's places. It keeps the lattice constants of r²SCAN+rVV10, and was relaxed again in each layer's own cell."}, "molecule": {"formula": "C₁₂H₁₀S", "smiles": "Sc1ccc(cc1)c1ccccc1", "R": "biphenyl-4-yl"}, "equation": "R–SH → RS* + ½ H₂", "notation": "* marks what is on the face, and a negative energy is downhill from the clean face and the gas. A tilt is from the face's normal, and the thickness runs from the clean face's highest atom to each molecule's highest, both other than H, and is averaged over the cell's molecules. The change of work function is that of the vacuum level over the face, against that under the slab.", "layers": [{"molecules_per_nm²": 4.33, "area_per_molecule_Å²": 23.1, "molecules_in_the_cell": 2, "k_points": "7×5", "energy_of_the_equation_per_molecule_eV": {"rev-vdW-DF2": -1.84, "r²SCAN+rVV10": -2.0, "optB88-vdW": -2.03, "BEEF-vdW": -1.32}, "energy_per_area_in_rev-vdW-DF2_eV_per_nm²": -8.0, "change_of_work_function_eV": {"rev-vdW-DF2": -1.43, "r²SCAN+rVV10": -1.58, "optB88-vdW": -1.38, "BEEF-vdW": -1.33}, "work_function_of_the_clean_slab_eV": {"rev-vdW-DF2": 4.9, "r²SCAN+rVV10": 4.86, "optB88-vdW": 4.87, "BEEF-vdW": 4.89}, "tilt_of_each_tail_degrees": [24, 24], "thickness_Å": 9.6, "each_molecule's_bonds_to_the_face_Å": ["S–Ni 2.26, S–Ni 2.26, S–Al 2.48", "S–Ni 2.26, S–Ni 2.26, S–Al 2.48"], "packings_relaxed_with_the_potential": 77, "DFT's_other_packings_above_it_eV_per_molecule": [0.07, 0.13]}, {"molecules_per_nm²": 3.46, "area_per_molecule_Å²": 28.9, "molecules_in_the_cell": 2, "k_points": "4×8", "energy_of_the_equation_per_molecule_eV": {"rev-vdW-DF2": -1.75, "r²SCAN+rVV10": -1.89, "optB88-vdW": -1.92, "BEEF-vdW": -1.21}, "energy_per_area_in_rev-vdW-DF2_eV_per_nm²": -6.1, "change_of_work_function_eV": {"rev-vdW-DF2": -1.2, "r²SCAN+rVV10": -1.33, "optB88-vdW": -1.15, "BEEF-vdW": -1.1}, "work_function_of_the_clean_slab_eV": {"rev-vdW-DF2": 4.91, "r²SCAN+rVV10": 4.88, "optB88-vdW": 4.89, "BEEF-vdW": 4.91}, "tilt_of_each_tail_degrees": [51, 38], "thickness_Å": 8.1, "each_molecule's_bonds_to_the_face_Å": ["S–Ni 2.26, S–Ni 2.32, S–Al 2.55", "S–Ni 2.24, S–Ni 2.25, S–Al 2.65, S–Al 2.73"], "packings_relaxed_with_the_potential": 80, "DFT's_other_packings_above_it_eV_per_molecule": [0.06, 0.06]}], "between_the_densities": {"molecules_per_nm²_with_the_lowest_energy_per_molecule": {"rev-vdW-DF2": 4.33, "r²SCAN+rVV10": 4.33, "optB88-vdW": 4.33, "BEEF-vdW": 4.33}, "one_density_is_within_0.05_eV_of_the_lowest_in_every_method": true, "energy_of_each_added_molecule_eV": {"from 3.46 to 4.33 per nm²": {"rev-vdW-DF2": -2.2, "r²SCAN+rVV10": -2.5, "optB88-vdW": -2.4, "BEEF-vdW": -1.8}}, "note": "An added molecule's energy is a small difference between two layers, which magnifies their errors several times."}, "structure_of_one_layer": {"molecules_per_nm²": 4.33, "cell_Å": [[5.715, 0.0, 0.0], [0.0, 8.082, 0.0], [0.0, 0.0, 36.0]], "atoms_Å": ["Ni 2.86 6.06 1.00 held", "Al 4.29 0.00 1.00 held", "Ni 2.86 0.00 3.02 held", "Al 4.29 2.02 3.02 held", "Ni 2.84 1.97 5.06", "Al 4.28 3.99 5.06", "Ni 2.91 3.98 7.10", "Al 4.28 5.98 7.14", "Ni 2.86 2.02 1.00 held", "Al 4.29 4.04 1.00 held", "Ni 2.86 4.04 3.02 held", "Al 4.29 6.06 3.02 held", "Ni 2.88 6.01 5.06", "Al 4.29 -0.04 5.06", "Ni 2.81 -0.06 7.10", "Al 4.29 1.99 7.04", "Ni 0.00 6.06 1.00 held", "Al 1.43 0.00 1.00 held", "Ni 0.00 0.00 3.02 held", "Al 1.43 2.02 3.02 held", "Ni 0.02 1.97 5.06", "Al 1.43 4.00 5.06", "Ni -0.06 4.00 7.08", "Al 1.43 6.03 7.04", "Ni 0.00 2.02 1.00 held", "Al 1.43 4.04 1.00 held", "Ni 0.00 4.04 3.02 held", "Al 1.43 6.06 3.02 held", "Ni -0.02 6.01 5.06", "Al 1.43 -0.05 5.06", "Ni 0.06 -0.04 7.08", "Al 1.43 1.94 7.14", "S 1.41 3.80 8.79", "C 1.38 2.83 10.30", "C 0.26 2.93 11.13", "C 0.27 2.31 12.38", "C 1.39 1.58 12.84", "C 2.49 1.48 11.96", "C 2.50 2.10 10.72", "C 1.41 0.97 14.19", "C 2.46 0.12 14.60", "C 2.51 -0.41 15.89", "C 1.50 -0.11 16.81", "C 0.44 0.71 16.42", "C 0.40 1.24 15.13", "H -0.60 3.52 10.82", "H -0.61 2.43 13.01", "H 3.38 0.92 12.26", "H 3.38 2.03 10.08", "H 3.26 -0.14 13.90", "H 3.34 -1.06 16.17", "H 1.54 -0.53 17.82", "H -0.36 0.95 17.12", "H -0.43 1.91 14.88", "S 4.30 7.84 8.79", "C 4.35 6.87 10.30", "C 5.47 6.98 11.13", "C 5.47 6.36 12.37", "C 4.36 5.62 12.83", "C 3.25 5.52 11.97", "C 3.24 6.14 10.72", "C 4.34 5.01 14.19", "C 3.29 4.16 14.60", "C 3.25 3.62 15.89", "C 4.26 3.92 16.80", "C 5.31 4.75 16.41", "C 5.35 5.28 15.13", "H 6.33 7.57 10.81", "H 6.35 6.47 13.00", "H 2.36 4.96 12.26", "H 2.35 6.06 10.08", "H 2.49 3.89 13.91", "H 2.42 2.97 16.17", "H 4.23 3.51 17.82", "H 6.12 4.99 17.11", "H 6.18 5.95 14.87"]}, "run_times": ["rev-vdW-DF2 relaxation of a molecule in VASP, with the learned potential PET-MAD-S choosing the steps (23 atoms): 359 s on 32 vCPUs (AMD EPYC).", "single points of a molecule in VASP, in rev-vdW-DF2, optB88-vdW, BEEF-vdW (23 atoms): 350 s on 32 vCPUs (AMD EPYC).", "single points of a molecule in VASP, in r²SCAN+rVV10 (23 atoms): 216 s on 32 vCPUs (Intel Xeon).", "rev-vdW-DF2 relaxation of a molecule in VASP, with the learned potential PET-MAD-S choosing the steps (2 atoms): 160 s on 8 vCPUs (AMD EPYC).", "single points of a molecule in VASP, in rev-vdW-DF2, optB88-vdW, BEEF-vdW (2 atoms): 206 s on 8 vCPUs (AMD EPYC).", "single points of a molecule in VASP, in r²SCAN+rVV10 (2 atoms): 183 s on 8 vCPUs (AMD EPYC).", "search over packings with the learned potential PET-MAD-S and D3, 2 runs (76 to 84 atoms): 287 to 468 s each on 32 vCPUs (Intel Xeon).", "rev-vdW-DF2 relaxation in VASP, with the learned potential PET-MAD-S choosing the steps, 6 runs (76 to 84 atoms): 1,364 to 4,095 s each on 32 vCPUs (AMD EPYC).", "rev-vdW-DF2 relaxation in VASP, with the learned potential PET-MAD-S choosing the steps, 5 runs (32 to 40 atoms): 820 to 2,050 s each on 16 vCPUs (AMD EPYC, Intel Xeon).", "single points in VASP, in rev-vdW-DF2, optB88-vdW, BEEF-vdW, 3 runs (76 to 84 atoms): 2,322 to 2,899 s each on 32 vCPUs (AMD EPYC).", "single points in VASP, in r²SCAN+rVV10, 4 runs (32 to 84 atoms): 4,509 to 9,476 s each on 32 vCPUs (AMD EPYC).", "single points in VASP, in rev-vdW-DF2, with spin, 2 runs (76 to 84 atoms): 555 to 842 s each on 32 vCPUs (AMD EPYC).", "single points in VASP, in rev-vdW-DF2, optB88-vdW, BEEF-vdW, 3 runs (32 to 40 atoms): 2,320 to 3,900 s each on 16 vCPUs (AMD EPYC)."]}